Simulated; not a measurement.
{"material": "amorphous Si₇₁Ta₁₉Ti₁₀ oxynitride with 39% N", "family": "silicate, aluminate and oxynitride glasses", "design": {"Al": 0, "Mg": 0, "Sr": 0, "La": 0, "Y": 0, "Sc": 0, "Ta": 19, "Ti": 10, "nitrogen": 39}, "nominal_atomic_percent": {"Si": 25.79, "Ta": 6.9, "Ti": 3.63, "O": 38.84, "N": 24.83}, "method": "One small cell of this glass, which a learned potential quenched from the melt. r²SCAN in the DFT code relaxed the atoms without spin, in a cell whose volume the potential had set, and HSE06 was run on the result. A gap lies between a cell's highest filled and lowest empty levels at Γ, so tail and defect states count. The formation energy is from the elements' crystals and O₂ and N₂ molecules, with no correction. The quench is many orders of magnitude faster than any real melt's, and the glass has no hydrogen or pores, so a deposited film may be denser or lighter. This composition may crystallise, unmix or lose nitrogen when it is really melted.", "check_against_measurements": "None of these values has been checked against measurements.", "atoms_in_the_cell": {"N": 20, "O": 31, "Si": 20, "Ta": 6, "Ti": 3}, "shows_crystalline_order": false, "formation_energy_ev_per_atom": -2.091, "r2scan_gap_ev": 1.872, "hse06_gap_ev": 2.973, "relaxation": {"converged": true, "steps": 7, "energy_change_ev": -0.314, "largest_force_left_ev_per_angstrom": 0.059}, "structure_from_the_learned_potential": {"cubic_cell_side_angstrom": 10.252, "positions_angstrom": {"N": [[7.776, 0.262, 7.365], [5.032, 9.609, 7.746], [9.79, 4.433, 0.459], [7.039, 2.075, 4.937], [2.34, 2.882, 4.363], [5.034, 2.624, 3.073], [7.566, 3.579, 2.137], [9.981, 2.914, 3.078], [3.787, 7.422, 5.575], [9.42, 2.389, 5.93], [7.131, 7.917, 8.351], [8.996, 9.599, 9.888], [7.814, 7.966, 3.375], [6.198, 9.545, 0.312], [3.138, 4.599, 8.217], [3.784, 0.44, 0.353], [7.677, 6.474, 1.066], [5.621, 5.949, 7.124], [4.485, 7.514, 1.642], [5.941, 10.098, 3.397]], "O": [[9.299, 1.671, 0.897], [8.454, 10.174, 4.786], [10.155, 1.162, 8.133], [5.863, 6.152, 4.162], [2.636, 5.44, 0.712], [4.438, 2.02, 8.179], [4.409, 1.189, 5.217], [1.174, 0.377, 10.249], [10.008, 8.845, 7.471], [2.609, 5.76, 3.808], [8.544, 5.166, 4.193], [2.348, 2.673, 9.67], [4.918, 5.939, 9.736], [1.12, 6.648, 6.033], [4.859, 4.679, 1.798], [1.441, 8.158, 4.021], [7.519, 5.126, 8.953], [9.261, 6.868, 9.396], [2.971, 9.684, 2.613], [1.959, 2.037, 1.868], [1.2, 6.328, 8.735], [0.377, 3.851, 8.095], [8.524, 6.211, 6.825], [6.573, 8.676, 5.71], [5.826, 2.332, 0.345], [1.283, 0.629, 4.099], [3.487, 7.403, 8.116], [0.208, 9.667, 2.099], [2.656, 9.685, 6.485], [4.359, 4.585, 5.362], [2.012, 2.234, 7.054]], "Si": [[1.46, 9.489, 3.138], [1.221, 2.182, 3.325], [2.361, 1.338, 0.459], [4.978, 6.134, 5.535], [9.225, 10.089, 8.251], [3.134, 2.936, 8.175], [2.242, 6.995, 4.854], [8.175, 1.149, 5.856], [9.981, 0.199, 0.722], [7.175, 6.269, 7.802], [8.574, 5.573, 10.158], [4.238, 5.926, 8.26], [3.793, 8.582, 6.999], [4.2, 6.002, 0.939], [9.159, 3.172, 1.557], [5.653, 1.425, 4.131], [6.61, 9.177, 7.273], [7.207, 9.219, 4.263], [5.928, 3.229, 1.725], [0.24, 2.483, 7.259]], "Ta": [[1.397, 4.73, 9.622], [3.653, 4.071, 3.738], [10.158, 6.983, 7.487], [4.751, 9.328, 1.817], [7.44, 6.237, 3.039], [5.264, 0.69, 9.487]], "Ti": [[7.622, 8.239, 10.185], [2.689, 1.059, 5.59], [8.52, 3.328, 4.294]]}}, "structure_relaxed_by_dft": {"cubic_cell_side_angstrom": 10.252, "positions_angstrom": {"N": [[7.766, 0.257, 7.358], [5.022, 9.599, 7.728], [9.79, 4.434, 0.454], [7.037, 2.082, 4.925], [2.354, 2.899, 4.347], [5.038, 2.635, 3.068], [7.581, 3.565, 2.153], [9.982, 2.908, 3.063], [3.787, 7.419, 5.577], [9.437, 2.358, 5.927], [7.105, 7.926, 8.382], [8.99, 9.594, 9.889], [7.812, 7.945, 3.399], [6.167, 9.573, 0.322], [3.143, 4.606, 8.258], [3.807, 0.463, 0.356], [7.692, 6.519, 1.039], [5.601, 5.985, 7.143], [4.563, 7.472, 1.708], [5.925, 10.075, 3.409]], "O": [[9.316, 1.67, 0.874], [8.447, 10.163, 4.784], [10.168, 1.14, 8.144], [5.834, 6.075, 4.169], [2.665, 5.419, 0.71], [4.447, 2.027, 8.165], [4.401, 1.191, 5.209], [1.194, 0.328, 0.025], [9.973, 8.822, 7.482], [2.634, 5.768, 3.798], [8.519, 5.157, 4.173], [2.342, 2.643, 9.657], [4.92, 5.989, 9.737], [1.121, 6.665, 6.025], [4.911, 4.685, 1.792], [1.439, 8.163, 4.009], [7.51, 5.112, 8.963], [9.258, 6.84, 9.318], [2.921, 9.668, 2.508], [1.96, 2.061, 1.845], [1.198, 6.317, 8.79], [0.38, 3.826, 8.11], [8.506, 6.262, 6.835], [6.575, 8.644, 5.723], [5.843, 2.356, 0.342], [1.335, 0.64, 4.083], [3.452, 7.422, 8.123], [0.153, 9.687, 2.134], [2.661, 9.695, 6.455], [4.325, 4.565, 5.426], [2.028, 2.242, 7.046]], "Si": [[1.447, 9.49, 3.113], [1.232, 2.195, 3.309], [2.354, 1.333, 0.451], [4.978, 6.135, 5.547], [9.196, 10.091, 8.265], [3.159, 2.942, 8.186], [2.25, 6.999, 4.835], [8.168, 1.153, 5.837], [9.977, 0.187, 0.719], [7.162, 6.265, 7.839], [8.577, 5.588, 10.159], [4.218, 5.957, 8.273], [3.796, 8.589, 7.001], [4.233, 5.983, 0.949], [9.155, 3.17, 1.531], [5.671, 1.426, 4.107], [6.593, 9.176, 7.275], [7.2, 9.209, 4.286], [5.95, 3.225, 1.726], [0.244, 2.466, 7.263]], "Ta": [[1.414, 4.736, 9.626], [3.684, 4.085, 3.775], [10.141, 6.981, 7.481], [4.753, 9.309, 1.809], [7.406, 6.246, 3.018], [5.274, 0.73, 9.511]], "Ti": [[7.578, 8.24, 10.195], [2.709, 1.073, 5.587], [8.531, 3.354, 4.263]]}}, "run_times": ["a learned potential's quench at 7 K/ps in LAMMPS, 4 melts to a run, 4 runs (399 to 402 atoms): 3,301 to 3,812 s each on 4 vCPUs (AMD EPYC).", "a learned potential's quench of 6 small cells in LAMMPS (77 atoms): 192 s on 4 vCPUs (AMD EPYC).", "r²SCAN relaxation, 6 runs (77 to 80 atoms): 28 to 45 s each on 16 vCPUs (AMD EPYC, Intel Xeon).", "r²SCAN single point, 6 runs (77 to 80 atoms): 5 to 16 s each on 16 vCPUs (AMD EPYC, Intel Xeon).", "HSE06 single point, 6 runs (77 to 80 atoms): 14 to 30 s each on 16 vCPUs (AMD EPYC, Intel Xeon)."]}